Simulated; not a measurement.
{"material": "amorphous Si₆₈Ta₃₂ oxide", "family": "silicate, aluminate and oxynitride glasses", "design": {"Al": 0, "Mg": 0, "Sr": 0, "La": 0, "Y": 0, "Sc": 0, "Ta": 32, "Ti": 0, "nitrogen": 0}, "nominal_atomic_percent": {"Si": 21.52, "Ta": 10.13, "O": 68.35}, "method": "One small cell of this glass, which a learned potential quenched from the melt. r²SCAN in the DFT code relaxed the atoms without spin, in a cell whose volume the potential had set, and HSE06 was run on the result. A gap lies between a cell's highest filled and lowest empty levels at Γ, so tail and defect states count. The formation energy is from the elements' crystals and O₂ and N₂ molecules, with no correction. The quench is many orders of magnitude faster than any real melt's, and the glass has no hydrogen or pores, so a deposited film may be denser or lighter. This composition may crystallise or unmix when it is really melted.", "check_against_measurements": "None of these values has been checked against measurements.", "atoms_in_the_cell": {"O": 54, "Si": 17, "Ta": 8}, "shows_crystalline_order": false, "formation_energy_ev_per_atom": -2.94, "r2scan_gap_ev": 4.445, "hse06_gap_ev": 5.572, "relaxation": {"converged": true, "steps": 8, "energy_change_ev": -0.175, "largest_force_left_ev_per_angstrom": 0.013}, "structure_from_the_learned_potential": {"cubic_cell_side_angstrom": 10.741, "positions_angstrom": {"O": [[9.685, 4.196, 0.7], [6.827, 6.245, 7.759], [9.994, 7.192, 4.49], [2.939, 4.0, 5.495], [6.838, 10.068, 1.756], [3.149, 5.625, 3.359], [5.253, 4.178, 8.842], [9.631, 2.728, 3.19], [1.71, 9.634, 0.118], [6.536, 8.12, 9.572], [6.988, 4.788, 10.519], [7.603, 4.075, 2.479], [0.722, 0.052, 6.972], [4.971, 2.425, 5.673], [1.313, 9.773, 4.74], [8.817, 0.207, 3.201], [9.113, 4.884, 8.583], [1.439, 4.895, 1.413], [10.518, 5.807, 6.706], [4.084, 5.083, 0.983], [10.093, 1.302, 5.217], [7.391, 2.596, 4.608], [1.906, 6.249, 8.218], [7.258, 10.626, 9.77], [1.798, 0.913, 9.226], [2.784, 9.87, 2.591], [9.317, 1.345, 7.78], [6.764, 0.702, 6.393], [10.269, 10.434, 9.621], [6.613, 8.814, 6.979], [7.889, 2.726, 9.469], [1.081, 3.507, 8.82], [2.623, 1.25, 5.492], [8.919, 9.942, 6.325], [0.339, 8.781, 2.6], [8.497, 8.371, 2.707], [3.291, 2.832, 10.224], [5.02, 8.198, 1.173], [3.09, 9.505, 6.522], [4.51, 7.574, 8.001], [7.055, 3.341, 7.022], [2.69, 6.72, 5.736], [3.195, 2.5, 7.654], [2.569, 7.221, 1.254], [8.909, 1.622, 0.653], [6.009, 2.601, 0.782], [4.359, 10.148, 10.527], [6.979, 9.623, 4.482], [10.093, 6.457, 1.948], [0.87, 5.143, 4.471], [1.594, 8.894, 8.491], [8.984, 4.761, 4.756], [0.606, 0.703, 2.884], [0.154, 6.081, 10.172]], "Si": [[10.72, 5.414, 0.905], [9.982, 1.224, 3.601], [6.545, 2.259, 5.941], [7.757, 9.761, 3.057], [2.004, 10.557, 5.964], [8.387, 3.587, 3.814], [7.297, 9.944, 6.051], [9.936, 0.46, 6.583], [1.255, 9.979, 3.16], [1.138, 10.169, 9.43], [2.311, 2.408, 8.99], [6.152, 7.684, 8.051], [9.932, 7.695, 2.945], [2.442, 5.389, 4.805], [2.802, 5.702, 1.778], [10.248, 5.718, 5.129], [3.428, 2.561, 6.07]], "Ta": [[7.239, 4.504, 8.504], [7.97, 3.355, 0.726], [8.771, 0.935, 9.615], [4.889, 3.785, 10.616], [3.241, 8.981, 1.007], [2.755, 7.758, 7.401], [6.064, 9.455, 0.118], [0.28, 5.209, 8.488]]}}, "structure_relaxed_by_dft": {"cubic_cell_side_angstrom": 10.741, "positions_angstrom": {"O": [[9.66, 4.223, 0.685], [6.822, 6.238, 7.878], [10.006, 7.192, 4.453], [2.896, 3.965, 5.462], [6.835, 10.155, 1.817], [3.14, 5.561, 3.33], [5.293, 4.074, 8.839], [9.623, 2.755, 3.207], [1.786, 9.632, 0.098], [6.387, 8.173, 9.597], [6.978, 4.762, 10.521], [7.57, 4.061, 2.502], [0.718, 0.033, 6.989], [4.97, 2.429, 5.657], [1.224, 9.812, 4.73], [8.845, 0.195, 3.292], [9.142, 4.805, 8.543], [1.432, 4.929, 1.366], [10.541, 5.794, 6.676], [4.082, 5.105, 0.927], [10.148, 1.344, 5.241], [7.402, 2.567, 4.62], [1.899, 6.229, 8.18], [7.331, 10.61, 9.789], [1.848, 0.884, 9.199], [2.767, 9.898, 2.642], [9.343, 1.367, 7.798], [6.752, 0.695, 6.412], [10.314, 10.432, 9.645], [6.649, 8.801, 7.005], [7.889, 2.704, 9.483], [1.081, 3.487, 8.818], [2.622, 1.231, 5.487], [8.925, 9.978, 6.31], [0.322, 8.812, 2.568], [8.475, 8.385, 2.698], [3.296, 2.818, 10.227], [5.044, 8.275, 1.254], [3.03, 9.459, 6.46], [4.502, 7.544, 7.918], [7.061, 3.341, 7.009], [2.658, 6.673, 5.69], [3.2, 2.514, 7.638], [2.593, 7.25, 1.323], [8.903, 1.621, 0.676], [6.03, 2.585, 0.769], [4.397, 10.255, 10.64], [6.972, 9.61, 4.506], [10.089, 6.488, 1.904], [0.836, 5.118, 4.416], [1.633, 8.855, 8.501], [8.946, 4.788, 4.75], [0.6, 0.747, 2.864], [0.146, 6.085, 10.122]], "Si": [[10.707, 5.433, 0.863], [9.997, 1.255, 3.629], [6.541, 2.241, 5.948], [7.755, 9.779, 3.091], [1.97, 10.557, 5.949], [8.365, 3.596, 3.825], [7.309, 9.944, 6.064], [9.941, 0.488, 6.596], [1.213, 10.016, 3.152], [1.171, 10.145, 9.409], [2.332, 2.399, 8.984], [6.143, 7.69, 8.074], [9.921, 7.715, 2.919], [2.405, 5.342, 4.76], [2.815, 5.694, 1.75], [10.236, 5.717, 5.099], [3.417, 2.549, 6.046]], "Ta": [[7.27, 4.459, 8.517], [7.96, 3.339, 0.75], [8.807, 0.94, 9.637], [4.909, 3.76, 10.614], [3.254, 9.003, 1.08], [2.749, 7.722, 7.332], [6.057, 9.512, 0.183], [0.295, 5.185, 8.461]]}}, "run_times": ["a learned potential's quench at 7 K/ps in LAMMPS, 4 melts to a run, 4 runs (398 atoms): 3,647 to 3,744 s each on 4 vCPUs (AMD EPYC).", "a learned potential's quench of 6 small cells in LAMMPS (79 atoms): 218 s on 4 vCPUs (AMD EPYC).", "r²SCAN relaxation, 6 runs (79 atoms): 24 to 43 s each on 16 vCPUs (AMD EPYC, Intel Xeon).", "r²SCAN single point, 6 runs (79 atoms): 5 to 11 s each on 16 vCPUs (AMD EPYC).", "HSE06 single point, 6 runs (79 atoms): 13 to 41 s each on 16 vCPUs (AMD EPYC, Intel Xeon)."]}